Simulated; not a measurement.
{"formula": "Ce3NiSiS7", "space_group": "P6_3", "property": "plasma frequency and Fermi velocity", "method": {"name": "r²SCAN", "program": "The DFT code and BoltzTraP2 26.3.1", "known_error": "In our tests on 28 metals, its plasma frequencies missed the measured ones by 13% in the median and were mostly too high, most of all in the magnets Fe and FeSn, at 1.7 and 2.6 times the measured."}, "notes": ["BoltzTraP2 interpolated the bands from 2289 irreducible k-points. The sums over the Fermi surface are at 300 K, without spin–orbit coupling, averaged over magnetic domains. The plasma frequency is Drude's, unscreened. All electrons are taken to have one mean free path λ, which isn't calculated. Correlations that make electrons heavier are left out.", "These are the figures of the magnetic order that is given, and can change much with that order.", "Where Ce's 4f states lie at the Fermi level, their correlation can make the real velocity and plasma frequency far lower.", "The remaining notes are on the crystal's structure and ground state.", "r²SCAN leaves the 4f electron of trivalent Ce at the Fermi level, which can make an insulator a metal. A partly filled 4f shell has several states in r²SCAN, and a calculation can end in one that is up to 0.1 eV per atom above the lowest.", "Without a U, r²SCAN can turn an insulating sulfide or selenide with moments into a metal, as r²SCAN did GaV₄S₈ in our tests, though most such metals had no gap in HSE06 either.", "r²SCAN can give a metal moments that are too large, or that the real one lacks, and can choose the wrong order."], "caution": "Some of these results are doubtful; see the notes after them.", "values": {"plasma_frequency_eV": 0.74, "rms_fermi_velocity_1e5_m_per_s": 0.98, "resistivity_times_mean_free_path_1e-16_ohm_m2": 125, "lowest_plasma_frequency_eV": 0.2, "highest_plasma_frequency_eV": 1.25, "resistivity_times_mean_free_path_along_best_axis_1e-16_ohm_m2": 48.4, "resistivity_times_mean_free_path_along_worst_axis_1e-16_ohm_m2": 615, "spin_polarisation_of_current_percent": 100}, "structure": {"cell": {"a": 10.206, "c": 5.761}, "sites": [["Ce", "6c", 0.1228, 0.3542, 0], ["Ni", "2a", 0, 0, 0.4806], ["Si", "2b", "1/3", "2/3", 0.5867], ["S", "2b", "1/3", "2/3", 0.2229], ["S", "6c", 0.0844, 0.2453, 0.4875], ["S", "6c", 0.1131, 0.5884, 0.7276]], "relaxed_in": "r²SCAN", "starting_structure": "a guess, made by putting other elements into another crystal's structure, and relaxing or resizing it with learned potentials"}, "ground_state": {"method": "r²SCAN", "program": "dft", "energy_above_hull_meV_per_atom": 8, "magnetic_order": "ferrimagnetic", "kind_of_order_is_decided_in_this_method": false}, "notes_on_the_results": {"notes": ["The plasma frequency is 0.20 eV in the ab plane and 1.25 along c, with a root mean square of 0.74.", "The resistivity times λ is 615 × 10⁻¹⁶ Ω m² in the ab plane and 48.4 along c, with a harmonic mean of 125.", "The mean plasma frequency is 0.74 eV for the majority spin and 0.00 eV for the minority spin, which add in squares. In these sums the two spins have 0.47 and 0.00 states per eV and atom. With one relaxation time, the current's spin polarisation is 100%, in favour of the majority spin.", "A plasma frequency under 0.2 eV may be mostly the k-mesh's noise.", "Its free electrons move almost only along one direction. Such a metal often opens a gap by a Peierls distortion, which needs a larger cell or less symmetry than the relaxation allows.", "The remaining notes are on the crystal's structure and ground state.", "The magnetic order is undecided, since a search that included doubled cells couldn't be completed, and an order in one may lie lower. Within the cell too, the lowest states are too close to rank with confidence.", "A distortion to a lower symmetry shifts atoms by up to 0.01 Å, which is averaged out in the structure that is given."]}, "run_times": {"this_property": ["r²SCAN single point with band energies, 16 runs (24 atoms, 180 k-points, spin-polarised): from 15 min (bands at 282 k-points) to 48 min (bands at 381 k-points) on 32 vCPUs (Intel Xeon), summing to 8.5 h.", "BoltzTraP2, band interpolation and Boltzmann transport, 5 runs (24 atoms, 10 bands): from 3 s (46 irreducible k-points) to 31 s (2,289 irreducible k-points) on 4 vCPUs, summing to 46 s.", "Together these used 272 vCPU-hours."]}}